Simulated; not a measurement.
{"material": "Pm-3m TbHg(100) on Fd-3m MgAl₂O₄(100)", "family": "metals on semiconductors and insulators", "design": {"substrate": "MgAl2O4", "film": "TbHg", "fit": 1}, "method": "One abrupt interface between two stoichiometric slabs in vacuum, at 0 K, with the film strained to the substrate. Indices are on the axes of each space group's standard setting. Each crystal was relaxed beforehand in r²SCAN+rVV10 in VASP. The learned potential PET-MAD ranked its faces and endings, and with D3 chose the arrangement, and but for magnetic metals and some other magnets set the film's thinning and inner displacements and each slab's far face, which DFT holds as they are. r²SCAN+rVV10 in our DFT code (PAW, 480 eV, dipole correction) relaxed up to 6 Å on each side of the interface, and the same atoms of each slab alone, for up to three pairs of endings. The values are those of the pair with the highest work of separation less the cost of its two cuts, which is the potential's less what the bare slabs gain in DFT. That pair's bare substrate is then looked up in a table, made once beforehand, of the slabs that this library's calculations relaxed for the same cut of that face. The lowest in the same cell and on the same k-mesh is taken, unless one on another mesh, or in a smaller cell that tiles this one, is clearly lower. Any with more paired anions is passed over. The table's slab is run as it stands, in this cell and on this k-mesh, and here it's 0.78 J/m² lower than the search's own. So the work of separation, the substrate's bare levels and the dipole are that slab's. The bare film is the search's own, and may not be its lowest. The field that carries the joined cell's band edges to the interface is still fitted with the search's own slab. Band edges are those of the unstrained bulk crystals in HSE06, plus any spin–orbit shift, lined up by the atoms' potentials in each slab's middle, and followed to the interface along any field there.", "check_against_measurements": {"summary": "The barriers were compared with published measurements on 249 pairs, whatever face was measured and with a pair's two barriers related by its measured gap, and were 0.45 eV off for electrons and 0.53 for holes (root mean square), with the largest misses on wide gaps. Their differences between two substrates under one metal beat predicting none, though for electrons only narrowly without the gaps of over 5 eV, but those between two metals on one substrate didn't: they were 0.44 eV off against 0.38, though 70% of those measured at 0.2 eV or more had the right sign. The works were compared with those of 62 pairs, mostly from liquid drops on ceramics or glass and then raised by 28% (the median by which the solid metals' calculated surface energies exceed their liquids' measured surface tensions), and were 0.76 J/m² too high on average, most of all on nitrides, SiC and diamond, and their differences were worse than predicting none (1.04 against 0.54 J/m²). The dipole is unchecked. Where two metals' barriers were calculated to differ by 0.65 eV or more, the measured difference was typically a third of that, so a ranking of metals is the calculation's, and may not hold in real contacts. The 25 electron barriers that were calculated at 0.6 eV or less, with 1.5 eV or more for holes, were 0.5 eV too low on average. About a fifth of the library was added after this comparison: most of its magnets, ordered alloys and semimetals, every crystal of over 24 atoms, and those with Pr, Nd or a noble gas. Eleven electron barriers with those metals, seven of them Cr's, were then 0.77 eV off, or 0.43 without Cr on BN, which was 2.2 eV too low. Three more were stopped unfinished.", "properties": {"electron barrier": {"bar": "missed, with an error in a change of substrate of 0.63 eV, against a bar of 0.40 and 1.31 for predicting no change", "least_change_taken_as_resolved": "0.65 eV"}, "hole barrier": {"bar": "missed, with an error in a change of substrate of 0.80 eV, against a bar of 0.40 and 1.71 for predicting no change", "least_change_taken_as_resolved": "0.8 eV"}}, "failed": {"a barrier's change between two metals on one substrate": "an error of 0.44 eV, against a bar of 0.40 and 0.38 for predicting no change", "work of separation": "an error in a change of 1.04 J/m², against a bar of 0.45 and 0.54 for predicting no change"}}, "known_limit": "Against measurements of liquid metals on crystals with a gap, this method's works of separation did worse than predicting no change. They are those of ideal, clean faces, and can be many times the measured ones, above all on diamond, SiC and nitrides. Where our DFT code holds a lanthanide's 4f shell in the core, it uses pslibrary's PAW files with an added f projector. That projector was set by agreement with VASP, so a repeat in VASP isn't wholly independent. Our DFT code often warns that a k-mesh, which is shifted off Γ, lacks the crystal's symmetry. For 107 bulk crystals with that warning, the HSE06 gaps were within 0.1 eV of VASP's. Its effect on the slabs is untested.", "warnings": ["The 4f electrons of Tb are held in the core, as for a trivalent atom, by pslibrary's PAW files with an added f projector that was set by agreement with VASP.", "Nothing tests how far the two crystals would react in time, or whether this interface could be grown. Other faces, endings or oxygen contents can give very different values."], "caution": "Some of these results are doubtful; see the notes after them.", "substrate": {"formula": "MgAl2O4", "space_group": "Fd-3m", "lattice_lengths_A": [8.062, 8.062, 8.062], "face": "(100)", "cells_in_the_ending": 1, "outer_planes_before_relaxing": "AlO₂, Mg at 1.1 Å, Al₂O₄ at 2.1 Å (the cut goes through a plane of Al₂O₄, and leaves it partly filled, with AlO₂)", "on_the_relaxed_bare_face": "each element's outermost atom lies at a depth of 0.0 Å for O, 1.0 Å for Al and 1.2 Å for Mg", "hse06_gap_eV": 7.27, "r2scan_rvv10_gap_without_spin_orbit_coupling_eV": 6.22, "spin_orbit_coupling_included": false, "bare_ionisation_energy_eV": 8.99, "bare_electron_affinity_eV": 1.72}, "film": {"formula": "TbHg", "space_group": "Pm-3m", "lattice_lengths_A": [3.695, 3.695, 3.695], "face": "(100)", "cells_in_the_ending": 1, "outer_planes_before_relaxing": "Tb, Hg at 1.8 Å", "on_the_relaxed_bare_face": "each element's outermost atom lies at a depth of 0.0 Å for Tb and 1.7 Å for Hg", "note": "The lattice lengths are the unstrained crystal's, and the bare levels the strained film's.", "bare_work_function_eV": 3.34}, "fit": "5 cells of TbHg(100) on 2 of MgAl₂O₄(100), with [02-1] along [001], in 65.0 Å² and 166 atoms; the film is strained by −2.4% and −2.4% in the plane and +3.1% along its normal", "values": {"electron_barrier_eV": 1.94, "hole_barrier_eV": 5.33, "work_of_separation_J_per_m2": 2.04, "shortest_distance_across_A": 2.2, "interface_dipole_eV": -0.32}, "standard_errors": {}, "definitions": {"electron_barrier_eV": "The substrate's conduction edge less the Fermi level.", "hole_barrier_eV": "The Fermi level less the substrate's valence edge.", "work_of_separation_J_per_m2": "The energy to part the interface into two relaxed slabs, with the film still strained.", "shortest_distance_across_A": "The shortest distance between an atom of the substrate and one of the film.", "interface_dipole_eV": "How far joining raises the film's levels against the substrate's, from where a common vacuum level puts them."}, "search": ["the learned potential PET-MAD, with D3's dispersion, relaxed 32 placings of 2 pairs of endings, and has a work of separation of 2.79 J/m² for this one, against its own bare slabs", "MgAl₂O₄ ends, before relaxing and in one cell of its face, in AlO₂, Mg at 1.1 Å, Al₂O₄ at 2.1 Å (the cut goes through a plane of Al₂O₄, and leaves it partly filled, with AlO₂)", "TbHg ends, before relaxing and in one cell of its face, in Tb, Hg at 1.8 Å", "the potential has no spin, and was given Y in place of Tb"], "other_endings": [], "bonding": "shortest distance across 2.20 Å (Tb–O, the film's atom first); contacts within 1.17 times their covalent radii and 0.7 Å of both atoms' shortest: Tb–O 10.8 per nm² at 2.20–2.37 Å, Tb–Al 1.5 per nm² at 2.92 Å", "structure": {"cell_A": [[5.7, 5.7, 0.0], [-5.7, 5.7, 0.0], [0.0, 0.0, 48.0]], "symbols": "O Al O Mg O O Al Al O O Mg O O Al Al O O Mg O O Al Al O O Mg O O Al Al O O Mg O O Al Al O O Mg O O Al Al O O Mg O O Al Al O O Mg O O Al Al O O Mg O Al O O Al O Mg O O Al Al O O Mg O O Al Al O O Mg O O Al Al O O Mg O O Al Al O O Mg O O Al Al O O Mg O O Al Al O O Mg O O Al Al O O Mg O O Al Al O O Mg O Al O Hg Tb Hg Tb Hg Tb Hg Tb Hg Tb Hg Tb Hg Tb Hg Tb Hg Tb Hg Tb Hg Tb Hg Tb Hg Tb Hg Tb Hg Tb Hg Tb Hg Tb Hg Tb Hg Tb Hg Tb", "substrate_atoms": 126, "positions_from_the_learned_potential_A": [[1.28, 3.2, 7.27], [-0.04, 3.94, 7.9], [4.09, 4.57, 7.82], [2.75, 3.1, 8.44], [-0.09, 1.12, 9.51], [0.09, 4.37, 9.64], [-1.52, 5.61, 9.55], [-4.35, 5.75, 9.88], [2.71, 4.44, 9.89], [-2.92, 6.97, 9.62], [0.01, 2.7, 10.68], [-4.14, 5.78, 11.68], [-1.61, 5.71, 11.56], [-2.83, 7.15, 11.7], [2.83, 4.28, 11.72], [-1.58, 8.55, 11.8], [1.57, 2.84, 11.83], [-0.06, 5.7, 12.73], [2.85, 4.12, 13.62], [-2.85, 7.28, 13.62], [1.43, 2.85, 13.73], [-1.43, 8.55, 13.73], [0.0, 1.58, 13.84], [-0.0, 9.82, 13.84], [-2.85, 5.7, 14.73], [-1.27, 8.55, 15.63], [1.27, 2.85, 15.63], [-0.0, 4.28, 15.74], [0.0, 1.43, 15.74], [-4.43, 5.7, 15.85], [-1.27, 5.7, 15.85], [-2.85, 8.55, 16.75], [-0.0, 6.97, 17.65], [-0.0, 10.13, 17.65], [-1.43, 5.7, 17.76], [-4.28, 5.7, 17.76], [2.85, 4.43, 17.87], [-2.85, 6.97, 17.87], [-0.0, 8.55, 18.77], [-4.12, 5.7, 19.66], [-1.58, 5.7, 19.66], [-2.85, 7.13, 19.77], [2.85, 4.28, 19.77], [-1.58, 8.55, 19.88], [1.58, 2.85, 19.88], [0.0, 11.32, 20.74], [2.86, 4.1, 21.69], [-2.84, 7.26, 21.68], [1.43, 2.85, 21.77], [-1.45, 8.52, 21.8], [-0.01, 1.54, 21.79], [0.06, 4.11, 21.92], [-2.76, 5.72, 22.87], [-1.33, 8.42, 23.81], [1.29, 2.73, 23.66], [0.06, 4.2, 24.02], [-0.02, 1.36, 23.58], [-4.53, 5.66, 23.89], [-1.08, 5.64, 23.94], [2.63, 2.75, 25.11], [0.18, 3.77, 25.85], [-4.09, 5.21, 25.68], [-4.03, 6.95, 26.19], [1.28, 8.9, 7.27], [-0.04, 9.64, 7.9], [-1.61, 4.57, 7.82], [-2.95, 3.1, 8.44], [-0.09, 6.82, 9.51], [0.09, 10.07, 9.64], [4.18, 5.61, 9.55], [1.35, 5.75, 9.88], [-2.99, 4.44, 9.89], [2.79, 6.97, 9.62], [0.01, 8.4, 10.68], [1.56, 5.78, 11.68], [4.09, 5.71, 11.56], [2.87, 7.15, 11.7], [-2.87, 4.28, 11.72], [-1.58, 2.85, 11.8], [1.57, 8.54, 11.83], [5.64, 5.7, 12.73], [-2.85, 4.12, 13.62], [2.85, 7.28, 13.62], [1.43, 8.55, 13.73], [-1.43, 2.85, 13.73], [0.0, 7.28, 13.84], [-0.0, 4.12, 13.84], [2.85, 5.7, 14.73], [-1.27, 2.85, 15.63], [1.27, 8.55, 15.63], [-0.0, 9.98, 15.74], [-0.0, 7.13, 15.74], [1.27, 5.7, 15.85], [4.43, 5.7, 15.85], [2.85, 8.55, 16.75], [-0.0, 1.27, 17.65], [-0.0, 4.43, 17.65], [4.28, 5.7, 17.76], [1.43, 5.7, 17.76], [-2.85, 4.43, 17.87], [2.85, 6.97, 17.87], [-0.0, 2.85, 18.77], [1.58, 5.7, 19.66], [4.12, 5.7, 19.66], [2.85, 7.13, 19.77], [-2.85, 4.28, 19.77], [-1.58, 2.85, 19.88], [1.58, 8.55, 19.88], [-0.0, 5.66, 20.76], [-2.85, 4.14, 21.72], [2.85, 7.31, 21.67], [1.42, 8.57, 21.79], [-1.4, 2.89, 21.76], [0.02, 7.26, 21.88], [-0.07, 9.79, 21.97], [2.81, 5.71, 22.68], [-1.21, 2.8, 23.65], [1.23, 8.5, 23.74], [-0.15, 9.88, 23.91], [0.04, 7.04, 23.7], [1.46, 5.8, 24.14], [4.33, 5.75, 23.97], [-2.76, 3.08, 24.71], [0.03, 10.03, 25.79], [3.06, 5.79, 25.41], [3.39, 7.47, 26.07], [-0.16, 7.49, 40.73], [-1.3, 9.77, 39.0], [-0.16, 7.5, 37.09], [-1.3, 9.77, 35.17], [-0.16, 7.49, 33.27], [-1.32, 9.69, 31.37], [-0.08, 7.42, 29.33], [-1.2, 9.76, 27.58], [3.26, 6.35, 40.73], [2.12, 8.63, 39.0], [3.26, 6.36, 37.09], [2.12, 8.63, 35.17], [3.26, 6.35, 33.27], [2.12, 8.67, 31.37], [3.3, 6.31, 29.49], [2.2, 8.6, 27.69], [-1.3, 4.07, 40.73], [-2.44, 6.35, 39.0], [-1.3, 4.08, 37.09], [-2.44, 6.35, 35.17], [-1.3, 4.07, 33.27], [-2.43, 6.33, 31.41], [-1.22, 4.04, 29.41], [-2.55, 6.46, 27.83], [2.12, 2.93, 40.73], [0.98, 5.21, 39.0], [2.12, 2.94, 37.09], [0.98, 5.21, 35.17], [2.12, 2.93, 33.27], [0.99, 5.25, 31.4], [1.98, 3.0, 29.45], [0.96, 5.04, 27.42], [-4.72, 5.21, 40.73], [-0.16, 1.79, 39.0], [-4.72, 5.22, 37.09], [-0.16, 1.79, 35.17], [-4.72, 5.21, 33.27], [-0.17, 1.78, 31.33], [-4.83, 5.29, 29.43], [-0.22, 1.99, 27.13]], "relaxed_positions_A": [[1.28, 3.2, 7.27], [-0.04, 3.94, 7.9], [4.09, 4.57, 7.82], [2.75, 3.1, 8.44], [-0.09, 1.12, 9.51], [0.09, 4.37, 9.64], [-1.52, 5.61, 9.55], [-4.35, 5.75, 9.88], [2.71, 4.44, 9.89], [-2.92, 6.97, 9.62], [0.01, 2.7, 10.68], [-4.14, 5.78, 11.68], [-1.61, 5.71, 11.56], [-2.83, 7.15, 11.7], [2.83, 4.28, 11.72], [-1.58, 8.55, 11.8], [1.57, 2.84, 11.83], [-0.06, 5.7, 12.73], [2.85, 4.12, 13.62], [-2.85, 7.28, 13.62], [1.43, 2.85, 13.73], [-1.43, 8.55, 13.73], [0.0, 1.58, 13.84], [0.0, 9.82, 13.84], [-2.85, 5.7, 14.73], [-1.27, 8.55, 15.63], [1.27, 2.85, 15.63], [0.0, 4.28, 15.74], [0.0, 1.43, 15.74], [-4.43, 5.7, 15.85], [-1.27, 5.7, 15.85], [-2.85, 8.55, 16.75], [0.0, 6.97, 17.65], [0.0, 10.13, 17.65], [-1.43, 5.7, 17.76], [-4.28, 5.7, 17.76], [2.85, 4.43, 17.87], [-2.85, 6.97, 17.87], [0.0, 8.55, 18.77], [-4.12, 5.7, 19.66], [-1.58, 5.7, 19.66], [-2.85, 7.13, 19.77], [2.85, 4.28, 19.77], [-1.58, 8.55, 19.88], [1.58, 2.85, 19.88], [0.01, 11.33, 20.77], [2.86, 4.1, 21.68], [-2.85, 7.24, 21.68], [1.43, 2.85, 21.79], [-1.45, 8.51, 21.82], [-0.01, 1.55, 21.8], [0.06, 4.11, 21.9], [-2.77, 5.73, 22.92], [-1.35, 8.44, 23.76], [1.3, 2.74, 23.67], [0.07, 4.2, 24.08], [-0.02, 1.36, 23.6], [-4.55, 5.64, 23.89], [-1.07, 5.64, 23.93], [2.61, 2.76, 25.17], [0.19, 3.77, 25.87], [-4.22, 5.21, 25.73], [-4.08, 6.93, 26.16], [1.28, 8.9, 7.27], [-0.04, 9.64, 7.9], [-1.61, 4.57, 7.82], [-2.95, 3.1, 8.44], [-0.09, 6.82, 9.51], [0.09, 10.07, 9.64], [4.18, 5.61, 9.55], [1.35, 5.75, 9.88], [-2.99, 4.44, 9.89], [2.79, 6.97, 9.62], [0.01, 8.4, 10.68], [1.56, 5.78, 11.68], [4.09, 5.71, 11.56], [2.87, 7.15, 11.7], [-2.87, 4.28, 11.72], [-1.58, 2.85, 11.8], [1.57, 8.54, 11.83], [5.64, 5.7, 12.73], [-2.85, 4.12, 13.62], [2.85, 7.28, 13.62], [1.43, 8.55, 13.73], [-1.43, 2.85, 13.73], [0.0, 7.28, 13.84], [0.0, 4.12, 13.84], [2.85, 5.7, 14.73], [-1.27, 2.85, 15.63], [1.27, 8.55, 15.63], [0.0, 9.98, 15.74], [0.0, 7.13, 15.74], [1.27, 5.7, 15.85], [4.43, 5.7, 15.85], [2.85, 8.55, 16.75], [0.0, 1.27, 17.65], [0.0, 4.43, 17.65], [4.28, 5.7, 17.76], [1.43, 5.7, 17.76], [-2.85, 4.43, 17.87], [2.85, 6.97, 17.87], [0.0, 2.85, 18.77], [1.58, 5.7, 19.66], [4.12, 5.7, 19.66], [2.85, 7.13, 19.77], [-2.85, 4.28, 19.77], [-1.58, 2.85, 19.88], [1.58, 8.55, 19.88], [-0.01, 5.67, 20.79], [-2.85, 4.15, 21.72], [2.85, 7.31, 21.67], [1.42, 8.57, 21.82], [-1.4, 2.9, 21.78], [0.03, 7.26, 21.9], [-0.06, 9.79, 21.96], [2.79, 5.71, 22.69], [-1.22, 2.8, 23.67], [1.24, 8.51, 23.75], [-0.17, 9.89, 23.9], [0.03, 7.05, 23.76], [1.47, 5.78, 24.16], [4.31, 5.77, 23.95], [-2.76, 3.11, 24.77], [-0.07, 10.04, 25.74], [3.04, 5.79, 25.39], [3.36, 7.44, 26.08], [-0.17, 7.43, 40.69], [-1.31, 9.72, 38.96], [-0.16, 7.44, 37.05], [-1.31, 9.72, 35.13], [-0.17, 7.44, 33.22], [-1.32, 9.64, 31.32], [-0.1, 7.36, 29.45], [-1.18, 9.7, 27.61], [3.25, 6.29, 40.69], [2.11, 8.57, 38.96], [3.26, 6.3, 37.05], [2.11, 8.58, 35.13], [3.25, 6.3, 33.22], [2.11, 8.64, 31.38], [3.29, 6.26, 29.51], [2.19, 8.58, 27.8], [-1.31, 4.01, 40.69], [-2.45, 6.29, 38.96], [-1.3, 4.02, 37.05], [-2.45, 6.3, 35.13], [-1.31, 4.02, 33.22], [-2.45, 6.29, 31.37], [-1.2, 4.03, 29.41], [-2.52, 6.42, 27.77], [2.11, 2.87, 40.69], [0.97, 5.15, 38.96], [2.12, 2.88, 37.05], [0.97, 5.16, 35.13], [2.11, 2.88, 33.22], [1.01, 5.19, 31.39], [1.96, 2.9, 29.46], [0.95, 5.02, 27.5], [-4.73, 5.15, 40.69], [-0.17, 1.73, 38.96], [-4.72, 5.16, 37.05], [-0.17, 1.74, 35.13], [-4.73, 5.16, 33.22], [-0.19, 1.73, 31.33], [-4.81, 5.32, 29.36], [-0.25, 1.97, 27.19]], "largest_force_eV_per_A": 0.064}, "notes_on_the_results": {"warnings": ["MgAl₂O₄'s bare levels, and so the dipole, are those of its partly filled plane, and may be far from a real surface's. So may the line-up, where the crystals hardly bond.", "The joined cell has rearranged, moving an atom of Al in MgAl₂O₄ by 1.7 Å, and another search could end elsewhere.", "Alone, the slab of MgAl₂O₄ has rearranged, moving an atom of O by 2.8 Å. Its bare levels are that slab's, and the work is measured against it.", "The method joins the film to the table's slab again only where under 0.5 J/m² of work is left, so this joined cell is the search's own, and may not be the lowest. A lower one would have a higher work, and could have another line-up and dipole.", "The comparison with measurements had each search's own bare slabs and joined cell, so it doesn't test a work that is found this way."]}, "run_times": ["structure search with the learned potential PET-MAD and D3 (166 atoms): 440 s on 16 vCPUs (AMD EPYC).", "r²SCAN+rVV10 potentials and edges of a bulk crystal in our DFT code (14 atoms): 4 s on 16 vCPUs (AMD EPYC).", "HSE06 band edges of a bulk crystal in our DFT code (14 atoms): 11 s on 16 vCPUs (Intel Xeon).", "r²SCAN+rVV10 relaxation of a slab in our DFT code, 3 runs (40 to 166 atoms): 52 to 263 s each on 16 vCPUs (AMD EPYC, Intel Xeon).", "r²SCAN+rVV10 single point of a slab in our DFT code, 3 runs (40 to 166 atoms): 89 to 227 s each on 16 vCPUs (AMD EPYC, Intel Xeon).", "r²SCAN+rVV10 single point of the table's slab in our DFT code (126 atoms): 104 s on 16 vCPUs (Intel Xeon).", "HSE06 band edges of MgAl₂O₄, at listed points and over the zone, in our DFT code (14 atoms): 17 s on 16 vCPUs (AMD EPYC)."]}